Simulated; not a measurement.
{"reaction": "Mo(CH3O)2F4 + CH3OH → Mo(CH3O)3F3 + HF", "what": "Protolysis in the gas: the CH3O of CH3OH takes the place of F on Mo, and that leaves with its H.", "about": "One reaction of two uncharged molecules in the gas. The first is a precursor for atomic layer or chemical vapour deposition, a fragment of one or the product of its earlier exchanges, and the other a co-reactant, etchant, by-product or radical that it may meet. Such reactions run where doses overlap, and are only analogues of those on a surface. The reaction was listed by rule, so the same pair may react faster in another way, and its molecules may never have been made. Each is taken as a monomer, though some, such as BH3 and many of Al's, dimerise. Formulas show which atoms are joined, and no multiple bonds.", "method": {"program": "PySCF 2.15.1, in Gaussian basis sets with density fitting. Elements beyond Kr have scalar-relativistic core potentials, and lighter ones no relativity.", "search": "The learned potential OrbMol-v2 searched each molecule's shapes, conformers and spins. It sought the path from random guesses with the bonds half made, and by drawing the free molecules together, and followed each saddle down on both sides. Isomers of one complex are taken to interconvert freely.", "structures": "The lowest few forms of each molecule and the lowest path's saddles were relaxed in ωB97X-D3(BJ), in def2-TZVP with def2-SVP on C and H. So were that path's intermediates, and the reactants' complex and the deepest one where the potential binds them by over 34 kJ/mol, in one whole spin. That functional also gave the harmonic vibrations (by finite differences), the dipoles, the Mayer bond orders and the Hirshfeld charges, whose free atoms are spherical, spin-restricted Hartree–Fock ones. A structure that is marked as repeated is ωB97X-V's instead, as are its vibrations.", "energies": "Single points on those structures in def2-TZVPD, with no counterpoise correction. ωB97M-V is the main method, and each molecule has the spin that is lowest in it. Open shells are unrestricted, and so is a singlet saddle, pair's complex or molecule with a partly filled d shell, where ωB97X-D3(BJ) finds that lower. Those states were tested for stability only in that functional, from which the others start. The d⁰ molecules of Cr, Ru and Os were tested too, unless a doubt says otherwise, but are taken as open shells only where all four functionals prefer that by 8 kJ/mol or more, since exact exchange favours it. Other singlet molecules are restricted and untested. r²SCAN has no exact exchange, and usually puts barriers too low. Spin–orbit coupling is left out, but for the levels of free O, OH and halogen atoms, which are from separate first-order PBE0 runs in our DFT code.", "thermal_terms": "Ideal gases at 1 bar, of rigid rotors with unscaled harmonic vibrations, each in one conformer. The entropy of modes under about 100 cm⁻¹ is damped by Grimme's formula. All the methods share these terms.", "rates": "Transition-state theory from the free reactants over each saddle, with Eckart's tunnelling. That is in series with their meeting, as hard spheres 5 Å across, and with the products' parting, by detailed balance with such a meeting (or for a single product, with its falling apart at kT/h). They're forward rates, in the limit of high pressure, with any complex in a steady state. An error of 10 kJ/mol changes one eightfold at 300 °C. The shared entropies' error can be tenfold too, and isn't in the spread."}, "known_errors": ["Against measurements on small molecules, ωB97M-V missed three of our five marks. Its reaction enthalpies are off by 7 kJ/mol on average (8%) in 27 cases with no transition metal, which passed, and by 20 (24%) in 14 with one, which missed. Its 16 rates of abstraction are off threefold on average, which passed. Its 12 other rates are off twentyfold, and their changes between like cases by 106%, which missed. The worst are its only two of transition metals: Ti(NMe2)4 with NH3 is ten million times too slow, for no known reason, and Fe(CO)4 with H2, which changes spin, 20,000 times too fast. Its 20 activation energies are off by 7 kJ/mol (42%), which missed. In that order CCSD(T), which lacks that Ti case, is off by 6%, 16%, elevenfold, eightfold and 21%. Four more cases have no calculated rate. Nearly all the rates are of silanes and germanes, and none is of Mo, W, Ru, Rh or Ir, nor of an exchange between centres, a silylation, an addition to an oxo or a transfer of O.", "In 47 random cases with a rate, most of them small, a separate search from other random starts gave one over ten times higher in 1 (2%), by 300,000 times, and over ten times lower in 2.", "DFT refines only the potential's lowest saddle for a stage, unless that fails. "], "molecules": {"Mo(CH3O)2F4": {"spin": "singlet", "reacting_bonds": ["Mo–F 1.88 Å, order 0.85"], "charges_e": ["Mo +1.05"], "dipole_D": 2.83, "symmetry_number": 2}, "CH3OH": {"spin": "singlet", "reacting_bonds": ["H–O 0.96 Å, order 0.98"], "dipole_D": 1.78, "symmetry_number": 1}, "Mo(CH3O)3F3": {"repeated": "So it was repeated in ωB97X-V, which gave any structure and vibrations here. ", "spin": "singlet", "reacting_bonds": ["Mo–O 1.82 Å, order 1.08"], "charges_e": ["Mo +1.02"], "dipole_D": 3.32, "symmetry_number": 3}, "HF": {"spin": "singlet", "reacting_bonds": ["H–F 0.93 Å, order 0.97"], "dipole_D": 1.9, "symmetry_number": 1}}, "reaction_enthalpy_at_298_K_kJ_mol": {"ωB97M-V": 3.1, "PW6B95-D3(BJ)": 1.1, "PBE0-D3(BJ)": 1.5, "r²SCAN-D4": 6.3, "range": "5.2 kJ/mol, of values near zero", "signs": "too near zero to tell"}, "of_which_zero_point_kJ_mol": -8.1, "reaction_entropy_at_298_K_J_mol_K": -19.9, "ωB97M-V_reaction_free_energy_at_1_bar_kJ_mol": {"100 °C": 11.5, "200 °C": 14.6, "300 °C": 17.8, "400 °C": 21.0}, "paths": [{"whole_spin": "singlet", "tries": 208, "path": "The lowest found. A lower one may exist.", "stages": [{"saddle_between": "the reactants' complex and the products' complex, by descents on the potential, whose saddle is like this one", "imaginary_mode_cm-1": "329i", "enthalpy_over_the_free_reactants_at_298_K_kJ_mol": {"ωB97M-V": 38.3, "PW6B95-D3(BJ)": 40.0, "PBE0-D3(BJ)": 40.8, "r²SCAN-D4": 28.9, "range": "11.9 kJ/mol, 32% of their mean size", "signs": "agree"}, "of_which_zero_point_kJ_mol": -0.8, "entropy_at_298_K_J_mol_K": -177.0, "parting": ["Mo–F 2.42 Å, order 0.41", "H–O 1.22 Å, order 0.41"], "forming": ["Mo–O 2.07 Å, order 0.68", "H–F 1.11 Å, order 0.55"], "charge_on_the_first_reactants_atoms_e": -0.01, "structure_Å": "Mo 0.00 0.00 0.00; C 0.95 -1.81 2.19; H 2.02 -1.59 2.32; H 0.83 -2.65 1.49; H 0.48 -2.05 3.16; O 0.29 -0.68 1.66; C 1.08 -0.28 -2.78; H 0.60 0.02 -3.73; H 1.03 -1.37 -2.65; H 2.12 0.06 -2.75; O 0.36 0.34 -1.73; F 2.33 -0.67 -0.15; F -1.80 -0.40 -0.19; F -0.87 1.56 0.55; F 0.09 -1.81 -0.53; C 1.64 2.07 1.60; H 1.68 1.40 2.47; H 2.56 2.67 1.55; H 0.77 2.74 1.70; O 1.53 1.34 0.39; H 2.27 0.39 0.17"}]}], "rates": {"°C": [100, 200, 300, 400], "log10_rate_constant_cm3_per_molecule_and_s": {"ωB97M-V": [-21.0, -19.8, -18.9, -18.3], "PW6B95-D3(BJ)": [-21.3, -20.0, -19.1, -18.4], "PBE0-D3(BJ)": [-21.4, -20.1, -19.2, -18.5], "r²SCAN-D4": [-19.7, -18.7, -18.1, -17.6], "range": [1.7, 1.4, 1.1, 0.9]}, "ωB97M-V_log10_chance_per_collision": [-11.7, -10.4, -9.6, -9.0], "ωB97M-V_limited_at_300_°C_by": "a saddle", "ωB97M-V_tunnelling_factor_at_the_highest_saddle": [1.1, 1.0, 1.0, 1.0]}, "run_times": ["search over shapes, conformers and spins, with the learned potential OrbMol-v2, 4 runs (2 to 19 atoms): 12 to 164 s each on 4 vCPUs (AMD EPYC, Intel Xeon).", "ωB97X-D3(BJ) relaxations and vibrations, and single points in four functionals, in PySCF (15 atoms): 1,931 s on 8 vCPUs (AMD EPYC).", "ωB97X-D3(BJ) relaxations and vibrations, and single points in four functionals, in PySCF, 2 runs (2 to 6 atoms): 10 to 31 s each on 4 vCPUs (AMD EPYC).", "ωB97X-D3(BJ) relaxations and vibrations, and single points in four functionals, in PySCF (19 atoms): 1,794 s on 16 vCPUs (AMD EPYC).", "search for a reaction's path, with the learned potential OrbMol-v2, 2 runs (21 atoms): 851 to 1,013 s each on 16 vCPUs (AMD EPYC).", "ωB97X-D3(BJ) saddle search and vibrations, and single points in four functionals, in PySCF (21 atoms): 1,992 s on 16 vCPUs (AMD EPYC).", "ωB97X-D3(BJ) relaxation of a complex, its vibrations, and single points in four functionals, in PySCF (21 atoms): 2,153 s on 16 vCPUs (AMD EPYC).", "ωB97X-V relaxation of a complex, its vibrations, and single points in four functionals, in PySCF (21 atoms): 3,820 s on 32 vCPUs (AMD EPYC).", "ωB97X-V relaxations and vibrations, and single points in four functionals, in PySCF (19 atoms): 2,783 s on 32 vCPUs (AMD EPYC)."]}